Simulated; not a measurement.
{"series": "Adsorption of AlCl3 on α-Al₂O₃(0001), beyond DFT", "what_changes": "how the surface is ended", "about": "These values are gathered from the members' own records, and the series may have further members that aren't given here. A pair of members is compared in the methods that have both. The methods disagree on it if two put it in opposite orders, each by more than any stated margin, and it's otherwise too close to tell if one is within that margin. Signs are counted likewise. A percentage is null where the mean size is within the margin. Agreement between methods doesn't show that they're right.", "quantities": [{"quantity": "adsorption energy, in eV", "methods_and_checks": ["Plane-wave PAW DFT, with one adsorbate in a periodic slab's cell. A learned potential proposed the poses, r²SCAN+rVV10 relaxed the best, and the other functionals took its lowest structure, which they relaxed again on metals and left as it was elsewhere, so another form may be lower in them. Each value is for the lowest structure found in which the adsorbate stays whole, counted from the clean slab and the free adsorbate, and is negative for binding. A member that reacted in every start, or in effect in its lowest structure, is missing. Reactions weren't searched for and no barrier was calculated, so a member with no remark on a lower product may be only metastable too. Members can also differ in their cell, as each one's coverage shows, and unlike surfaces in their slab's thickness and in how fully they're ended. The methods beyond DFT are single points on r²SCAN+rVV10's structures. The RPA takes the whole slab and PBEsol's orbitals, and rSE adds renormalised single excitations. A CCSD(T)-corrected value is RPA+rSE's on the slab, or failing that r²SCAN+rVV10's, plus CCSD(T)'s difference from it on a capped cluster."], "members": [{"member": "bare α-Al₂O₃(0001)", "note": "0.7 per nm²; Al bonded to the surface's O at 1.88 Å; counted from the monomer, though its vapour can be largely dimers; in r²SCAN+rVV10 its class is unchecked against measurements; in RPA+rSE its class is unchecked against measurements", "RPA+rSE": -5.44, "RPA": -5.31, "r²SCAN+rVV10": -5.7, "rev-vdW-DF2": -5.29, "RPBE-D3": -5.08, "HSE06-D3": -5.88, "ωB97M-V": -5.67}, {"member": "fluorinated α-Al₂O₃(0001), with 15.3 bridging F per nm²", "note": "0.7 per nm²; no bond to the surface; counted from the monomer, though its vapour can be largely dimers; in r²SCAN+rVV10 its class is unchecked against measurements; in RPA+rSE its class is unchecked against measurements", "RPA+rSE": -0.33, "RPA": -0.23, "r²SCAN+rVV10": -0.41, "rev-vdW-DF2": -0.31, "RPBE-D3": -0.31, "HSE06-D3": -0.53, "ωB97M-V": -0.44}, {"member": "hydroxylated α-Al₂O₃(0001), with 15.3 bridging OH per nm²", "note": "0.7 per nm²; Al bonded to the surface's O at 2.01 Å, hydrogen-bonded; counted from the monomer, though its vapour can be largely dimers; in r²SCAN+rVV10 its class is unchecked against measurements; in RPA+rSE its class is unchecked against measurements", "RPA+rSE": -2.76, "RPA": -2.56, "r²SCAN+rVV10": -2.99, "rev-vdW-DF2": -2.7, "RPBE-D3": -2.48, "HSE06-D3": -3.2, "ωB97M-V": -2.98}], "agreement": {"margin": 0.05, "all methods": {"on_each_member's_sign": {"agree": 3, "disagree": 0}, "on_each_pair's_order": {"agree": 3, "disagree": 0}}, "RPA against RPA+rSE": {"on_each_member's_sign": {"agree": 3, "disagree": 0}, "on_each_pair's_order": {"agree": 3, "disagree": 0}, "mean_difference": 0.143, "mean_absolute_difference_as_percent_of_the_mean_size": 5.0, "mean_absolute_difference_in_changes_between_members_as_percent_of_their_mean_size": 2.0}, "r²SCAN+rVV10 against RPA+rSE": {"on_each_member's_sign": {"agree": 3, "disagree": 0}, "on_each_pair's_order": {"agree": 3, "disagree": 0}, "mean_difference": -0.19, "mean_absolute_difference_as_percent_of_the_mean_size": 6.7, "mean_absolute_difference_in_changes_between_members_as_percent_of_their_mean_size": 3.5}, "rev-vdW-DF2 against RPA+rSE": {"on_each_member's_sign": {"agree": 3, "disagree": 0}, "on_each_pair's_order": {"agree": 3, "disagree": 0}, "mean_difference": 0.0767, "mean_absolute_difference_as_percent_of_the_mean_size": 2.7, "mean_absolute_difference_in_changes_between_members_as_percent_of_their_mean_size": 2.5}, "RPBE-D3 against RPA+rSE": {"on_each_member's_sign": {"agree": 3, "disagree": 0}, "on_each_pair's_order": {"agree": 3, "disagree": 0}, "mean_difference": 0.22, "mean_absolute_difference_as_percent_of_the_mean_size": 7.7, "mean_absolute_difference_in_changes_between_members_as_percent_of_their_mean_size": 6.7}, "HSE06-D3 against RPA+rSE": {"on_each_member's_sign": {"agree": 3, "disagree": 0}, "on_each_pair's_order": {"agree": 3, "disagree": 0}, "mean_difference": -0.36, "mean_absolute_difference_as_percent_of_the_mean_size": 12.7, "mean_absolute_difference_in_changes_between_members_as_percent_of_their_mean_size": 4.7}, "ωB97M-V against RPA+rSE": {"on_each_member's_sign": {"agree": 3, "disagree": 0}, "on_each_pair's_order": {"agree": 3, "disagree": 0}, "mean_difference": -0.187, "mean_absolute_difference_as_percent_of_the_mean_size": 6.6, "mean_absolute_difference_in_changes_between_members_as_percent_of_their_mean_size": 2.3}}}]}